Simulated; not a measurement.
{"series": "Diffusion of the Co vacancy along grain boundaries of CoAl (CsCl type)", "what_changes": "the boundary", "about": "These values are gathered from the members' own records, and the series may have further members that aren't given here. A pair of members is compared in the methods that have both. The methods disagree on it if two put it in opposite orders, each by more than any stated margin, and it's otherwise too close to tell if one is within that margin. Signs are counted likewise. A percentage is null where the mean size is within the margin. Agreement between methods doesn't show that they're right.", "quantities": [{"quantity": "migration barrier in the easiest direction, in eV", "methods_and_checks": ["Each migration barrier counts from the lowest state in its own cell, so a boundary that binds the mover can have a higher one than the crystal and still carry more. A migration barrier leaves out the cost of forming the defect. Antisites weren't sought beside a guest, while one of the host's own defects stands for any small group that was found with that atom less or more. Too few measurements could be compared to pass or fail our migration barriers in conducting compounds. The mean error of r²SCAN was 1.56 eV for 3 loosely measured activation energies of guests in films of TiN (205% of their size, with all of ours too high). Such measurements disagree widely, and a film may have open gaps between its grains."], "members": [{"member": "Σ3 (112)[1-10] symmetric tilt boundary"}, {"member": "Σ5 (310)[001] symmetric tilt boundary"}, {"member": "Σ9 (221)[1-10] symmetric tilt boundary"}]}, {"quantity": "segregation energy of the lowest state, in eV (negative where it's bound)", "methods_and_checks": ["Each migration barrier counts from the lowest state in its own cell, so a boundary that binds the mover can have a higher one than the crystal and still carry more. A migration barrier leaves out the cost of forming the defect. Antisites weren't sought beside a guest, while one of the host's own defects stands for any small group that was found with that atom less or more. Too few measurements could be compared to pass or fail our migration barriers in conducting compounds. The mean error of r²SCAN was 1.56 eV for 3 loosely measured activation energies of guests in films of TiN (205% of their size, with all of ours too high). Such measurements disagree widely, and a film may have open gaps between its grains."], "members": [{"member": "Σ3 (112)[1-10] symmetric tilt boundary"}, {"member": "Σ5 (310)[001] symmetric tilt boundary"}, {"member": "Σ9 (221)[1-10] symmetric tilt boundary"}]}, {"quantity": "migration barrier in the easiest direction less the perfect crystal's, in eV", "methods_and_checks": ["Each migration barrier counts from the lowest state in its own cell, so a boundary that binds the mover can have a higher one than the crystal and still carry more. A migration barrier leaves out the cost of forming the defect. Antisites weren't sought beside a guest, while one of the host's own defects stands for any small group that was found with that atom less or more. Too few measurements could be compared to pass or fail our migration barriers in conducting compounds. The mean error of r²SCAN was 1.56 eV for 3 loosely measured activation energies of guests in films of TiN (205% of their size, with all of ours too high). Such measurements disagree widely, and a film may have open gaps between its grains."], "members": [{"member": "Σ3 (112)[1-10] symmetric tilt boundary"}, {"member": "Σ5 (310)[001] symmetric tilt boundary"}, {"member": "Σ9 (221)[1-10] symmetric tilt boundary"}]}, {"quantity": "activation energy of that mover's dilute flux in the easiest direction less the perfect crystal's, in eV (with the segregation energy counted)", "methods_and_checks": ["Each migration barrier counts from the lowest state in its own cell, so a boundary that binds the mover can have a higher one than the crystal and still carry more. A migration barrier leaves out the cost of forming the defect. Antisites weren't sought beside a guest, while one of the host's own defects stands for any small group that was found with that atom less or more. Too few measurements could be compared to pass or fail our migration barriers in conducting compounds. The mean error of r²SCAN was 1.56 eV for 3 loosely measured activation energies of guests in films of TiN (205% of their size, with all of ours too high). Such measurements disagree widely, and a film may have open gaps between its grains."], "members": [{"member": "Σ3 (112)[1-10] symmetric tilt boundary"}, {"member": "Σ5 (310)[001] symmetric tilt boundary"}, {"member": "Σ9 (221)[1-10] symmetric tilt boundary"}]}]}